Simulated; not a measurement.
{"series": "Local modes of Ge_Si–H_i(-1) across hosts", "what_changes": "the host", "about": "These values are gathered from the members' own records, and the series may have further members that aren't given here. A pair of members is compared in the methods that have both. The methods disagree on it if two put it in opposite orders, each by more than any stated margin, and it's otherwise too close to tell if one is within that margin. Signs are counted likewise. A percentage is null where the mean size is within the margin. Agreement between methods doesn't show that they're right.", "quantities": [{"quantity": "the harmonic wavenumber of the highest local vibrational mode of the defect's light atoms and their neighbours, in cm⁻¹", "methods_and_checks": ["Plane-wave PAW DFT in VASP, by finite displacements, in cells of 64 to 224 sites. Each method relaxes the defect itself, on one fixed lattice. A mode counts as local only outside the host's phonon bands, so a defect with none may still vibrate faster than one whose mode lies in a gap between them. Another method's value is for the mode that is highest in r²SCAN, though it may not be that method's own highest. It's r²SCAN's value times their ratio, which may be from a smaller cell or fewer k-points. A small v is a vacancy. For modes of H, r²SCAN passed a check against 43 measured lines, mostly stretches, in Si, Ge, III–V and II–VI compounds and oxides. Taking the anharmonic fundamental where one is given, it was 3.3% off on average and 12% at worst, and its changes between defects in one host were 15% off, with the right sign in all 61 that were over 3%. Ten of those stretches have only a harmonic value, which was 5% too high on average. With the same anharmonic shifts, HSE06 was about 4% off (mostly too high), PBEsol 6% (mostly too low) and RPBE 3%."], "members": [{"member": "silicon", "note": "In r²SCAN it lies 150% above the host's phonon bands. The light atom with the largest share is H (98%), which is nearest to Si at 1.64 Å.", "r²SCAN": 1299.0, "HSE06": 1274.0, "PBEsol": 1155.0, "RPBE": 1226.0}, {"member": "α-quartz SiO₂", "note": "In r²SCAN it lies 169% above the host's phonon bands. The light atom with the largest share is H (94%), which is nearest to O at 0.98 Å. Its form may be metastable in r²SCAN.", "r²SCAN": 3303.0, "HSE06": 3386.0, "PBEsol": 3029.0, "RPBE": 3216.0}, {"member": "β-Si₃N₄", "note": "In r²SCAN it lies 216% above the host's phonon bands. The light atom with the largest share is H (94%), which is nearest to N at 1.01 Å.", "r²SCAN": 3537.0, "HSE06": 3568.0, "PBEsol": 3373.0, "RPBE": 3466.0}], "agreement": {"margin": 10.0, "all methods": {"on_each_member's_sign": {"agree": 3, "disagree": 0}, "on_each_pair's_order": {"agree": 3, "disagree": 0}}, "HSE06 against r²SCAN": {"on_each_member's_sign": {"agree": 3, "disagree": 0}, "on_each_pair's_order": {"agree": 3, "disagree": 0}, "mean_difference": 29.7, "mean_absolute_difference_as_percent_of_the_mean_size": 1.7, "mean_absolute_difference_in_changes_between_members_as_percent_of_their_mean_size": 4.8}, "PBEsol against r²SCAN": {"on_each_member's_sign": {"agree": 3, "disagree": 0}, "on_each_pair's_order": {"agree": 3, "disagree": 0}, "mean_difference": -194.0, "mean_absolute_difference_as_percent_of_the_mean_size": 7.2, "mean_absolute_difference_in_changes_between_members_as_percent_of_their_mean_size": 5.8}, "RPBE against r²SCAN": {"on_each_member's_sign": {"agree": 3, "disagree": 0}, "on_each_pair's_order": {"agree": 3, "disagree": 0}, "mean_difference": -77.0, "mean_absolute_difference_as_percent_of_the_mean_size": 2.8, "mean_absolute_difference_in_changes_between_members_as_percent_of_their_mean_size": 0.7}}}]}